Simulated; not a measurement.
{"series": "Diffusion of Si in place of Ni, with one Ni vacancy, along interfaces of NiAl (CsCl type)", "what_changes": "the liner or cap", "about": "These values are gathered from the members' own records, and the series may have further members that aren't given here. A pair of members is compared in the methods that have both. The methods disagree on it if two put it in opposite orders, each by more than any stated margin, and it's otherwise too close to tell if one is within that margin. Signs are counted likewise. A percentage is null where the mean size is within the margin. Agreement between methods doesn't show that they're right.", "quantities": [{"quantity": "migration barrier in the easiest direction, in eV", "methods_and_checks": ["r²SCAN forms and saddles in the DFT code, from a learned potential's search, with the other methods as single points on those structures, scaled to their own lattices. They're at 0 K, with one defect in a small periodic cell. Each migration barrier counts from the lowest state in its own cell, so an interface that binds the mover can have a higher one than the crystal and still carry more. A migration barrier leaves out the cost of forming the defect. Antisites weren't sought beside a guest, while one of the host's own defects stands for any small group that was found with that atom less or more. Guests weren't tried inside the liner or cap. This sort missed its lab check, of activation energies along wires' interfaces. Differences between liners or caps were off by 0.39 eV, or 128% of their measured size. Real liners and caps are often amorphous, and ours are crystals."], "members": [{"member": "coincidence interface of NiAl(110) with O-terminated α-quartz SiO2(0001)", "note": "In the perfect crystal its lowest form is Al on Ni, Si on Al and an empty site of Ni, which in r²SCAN is 0.19 eV under the lowest listed one with no antisite. At the interface a lone Ni vacancy's lowest route passes through antisites in r²SCAN. Those weren't sought systematically beside the guest, so the guest's barrier may be too high, and its values don't compare with that vacancy's. The clean interface already has Ni on sites of the crystal's Al (1.3 to 1.6 Å from the plane). Sites here are named by their atoms in the clean cell. So a guest or vacancy in such an atom's place is really on the other sublattice, and its binding includes that antisite's removal, while the other element in its place restores the crystal's order.", "r²SCAN": 3.18, "PBEsol": 3.04, "RPBE": 2.7}, {"member": "coincidence interface of NiAl(110) with Si-terminated 3C-SiC(111)", "note": "In the perfect crystal its lowest form is Al on Ni, Si on Al and an empty site of Ni, which in r²SCAN is 0.19 eV under the lowest listed one with no antisite. For Si in place of Ni, with one Ni vacancy, at the interface: its route along [001] passes a form with an atom on another element's site, and such routes weren't sought systematically.", "r²SCAN": 3.15, "PBEsol": 3.02, "RPBE": 2.66}, {"member": "coincidence interface of NiAl(110) with Ta-terminated WC-type TaN(0001)", "note": "At the interface its lowest form is Al on Ni, Si on Al and an empty site of Ni, which in r²SCAN is 1.16 eV under the lowest listed one with no antisite. In the perfect crystal its lowest form is Al on Ni, Si on Al and an empty site of Ni, which in r²SCAN is 0.19 eV under the lowest listed one with no antisite. For Si in place of Ni, with one Ni vacancy, at the interface: its lowest form has an atom on another element's site, and might come apart. Such forms weren't sought systematically, so other cells may have one that was missed. In r²SCAN, at the relaxations' settings, it lies 0.20 eV under the lowest relaxed form with none, from which its barriers would be that much lower. The relaxed hops of its routes don't pass that form, so its barriers assume equilibrium between the forms, and leaving it may take more. For Si in place of Ni, with one Ni vacancy, at the interface: its route along [001] passes a form with an atom on another element's site, and such routes weren't sought systematically. At the interface a lone Ni vacancy's lowest route passes through antisites in r²SCAN. Those weren't sought systematically beside the guest, so the guest's barrier may be too high, and its values don't compare with that vacancy's.", "r²SCAN": 3.57, "PBEsol": 3.22, "RPBE": 2.86}], "agreement": {"margin": 0.05, "all methods": {"on_each_member's_sign": {"agree": 3, "disagree": 0}, "on_each_pair's_order": {"agree": 2, "disagree": 0, "too_close_to_tell": 1}}, "PBEsol against r²SCAN": {"on_each_member's_sign": {"agree": 3, "disagree": 0}, "on_each_pair's_order": {"agree": 2, "disagree": 0, "too_close_to_tell": 1}, "mean_difference": -0.207, "mean_absolute_difference_as_percent_of_the_mean_size": 6.3, "mean_absolute_difference_in_changes_between_members_as_percent_of_their_mean_size": 52.4}, "RPBE against r²SCAN": {"on_each_member's_sign": {"agree": 3, "disagree": 0}, "on_each_pair's_order": {"agree": 2, "disagree": 0, "too_close_to_tell": 1}, "mean_difference": -0.56, "mean_absolute_difference_as_percent_of_the_mean_size": 17.0, "mean_absolute_difference_in_changes_between_members_as_percent_of_their_mean_size": 54.8}}}, {"quantity": "segregation energy of the lowest state, in eV (negative where it's bound)", "methods_and_checks": ["r²SCAN forms and saddles in the DFT code, from a learned potential's search, with the other methods as single points on those structures, scaled to their own lattices. They're at 0 K, with one defect in a small periodic cell. Each migration barrier counts from the lowest state in its own cell, so an interface that binds the mover can have a higher one than the crystal and still carry more. A migration barrier leaves out the cost of forming the defect. Antisites weren't sought beside a guest, while one of the host's own defects stands for any small group that was found with that atom less or more. Guests weren't tried inside the liner or cap. This sort missed its lab check, of activation energies along wires' interfaces. Differences between liners or caps were off by 0.39 eV, or 128% of their measured size. Real liners and caps are often amorphous, and ours are crystals. "], "members": [{"member": "coincidence interface of NiAl(110) with O-terminated α-quartz SiO2(0001)", "note": "In the perfect crystal its lowest form is Al on Ni, Si on Al and an empty site of Ni, which in r²SCAN is 0.19 eV under the lowest listed one with no antisite. For Si in place of Ni, with one Ni vacancy, in the perfect crystal: its lowest form has an atom on another element's site, and might come apart. Such forms weren't sought systematically, so other cells may have one that was missed. In r²SCAN, at the relaxations' settings, it lies 0.13 eV under the lowest relaxed form with none, from which its barriers would be that much lower. For Si in place of Ni, with one Ni vacancy, in the perfect crystal: its route in any direction passes a form with an atom on another element's site, and such routes weren't sought systematically. At the interface a lone Ni vacancy's lowest route passes through antisites in r²SCAN. Those weren't sought systematically beside the guest, so the guest's barrier may be too high, and its values don't compare with that vacancy's. The clean interface already has Ni on sites of the crystal's Al (1.3 to 1.6 Å from the plane). Sites here are named by their atoms in the clean cell. So a guest or vacancy in such an atom's place is really on the other sublattice, and its binding includes that antisite's removal, while the other element in its place restores the crystal's order.", "r²SCAN": -4.07, "PBEsol": -3.78, "RPBE": -3.71}, {"member": "coincidence interface of NiAl(110) with Si-terminated 3C-SiC(111)", "note": "In the perfect crystal its lowest form is Al on Ni, Si on Al and an empty site of Ni, which in r²SCAN is 0.19 eV under the lowest listed one with no antisite. For Si in place of Ni, with one Ni vacancy, at the interface: its route along [001] passes a form with an atom on another element's site, and such routes weren't sought systematically. For Si in place of Ni, with one Ni vacancy, in the perfect crystal: its lowest form has an atom on another element's site, and might come apart. Such forms weren't sought systematically, so other cells may have one that was missed. In r²SCAN, at the relaxations' settings, it lies 0.13 eV under the lowest relaxed form with none, from which its barriers would be that much lower. For Si in place of Ni, with one Ni vacancy, in the perfect crystal: its route in any direction passes a form with an atom on another element's site, and such routes weren't sought systematically.", "r²SCAN": -1.14, "PBEsol": -1.04, "RPBE": -1.13}, {"member": "coincidence interface of NiAl(110) with Ta-terminated WC-type TaN(0001)", "note": "At the interface its lowest form is Al on Ni, Si on Al and an empty site of Ni, which in r²SCAN is 1.16 eV under the lowest listed one with no antisite. In the perfect crystal its lowest form is Al on Ni, Si on Al and an empty site of Ni, which in r²SCAN is 0.19 eV under the lowest listed one with no antisite. For Si in place of Ni, with one Ni vacancy, at the interface: its lowest form has an atom on another element's site, and might come apart. Such forms weren't sought systematically, so other cells may have one that was missed. In r²SCAN, at the relaxations' settings, it lies 0.20 eV under the lowest relaxed form with none, from which its barriers would be that much lower. The relaxed hops of its routes don't pass that form, so its barriers assume equilibrium between the forms, and leaving it may take more. For Si in place of Ni, with one Ni vacancy, at the interface: its route along [001] passes a form with an atom on another element's site, and such routes weren't sought systematically. For Si in place of Ni, with one Ni vacancy, in the perfect crystal: its lowest form has an atom on another element's site, and might come apart. Such forms weren't sought systematically, so other cells may have one that was missed. In r²SCAN, at the relaxations' settings, it lies 0.13 eV under the lowest relaxed form with none, from which its barriers would be that much lower. For Si in place of Ni, with one Ni vacancy, in the perfect crystal: its route in any direction passes a form with an atom on another element's site, and such routes weren't sought systematically. At the interface a lone Ni vacancy's lowest route passes through antisites in r²SCAN. Those weren't sought systematically beside the guest, so the guest's barrier may be too high, and its values don't compare with that vacancy's.", "r²SCAN": -1.86, "PBEsol": -1.77, "RPBE": -1.69}], "agreement": {"margin": 0.05, "all methods": {"on_each_member's_sign": {"agree": 3, "disagree": 0}, "on_each_pair's_order": {"agree": 3, "disagree": 0}}, "PBEsol against r²SCAN": {"on_each_member's_sign": {"agree": 3, "disagree": 0}, "on_each_pair's_order": {"agree": 3, "disagree": 0}, "mean_difference": 0.16, "mean_absolute_difference_as_percent_of_the_mean_size": 6.8, "mean_absolute_difference_in_changes_between_members_as_percent_of_their_mean_size": 6.8}, "RPBE against r²SCAN": {"on_each_member's_sign": {"agree": 3, "disagree": 0}, "on_each_pair's_order": {"agree": 3, "disagree": 0}, "mean_difference": 0.18, "mean_absolute_difference_as_percent_of_the_mean_size": 7.6, "mean_absolute_difference_in_changes_between_members_as_percent_of_their_mean_size": 11.9}}}, {"quantity": "migration barrier in the easiest direction less the perfect crystal's, in eV", "methods_and_checks": ["r²SCAN forms and saddles in the DFT code, from a learned potential's search, with the other methods as single points on those structures, scaled to their own lattices. They're at 0 K, with one defect in a small periodic cell. Each migration barrier counts from the lowest state in its own cell, so an interface that binds the mover can have a higher one than the crystal and still carry more. A migration barrier leaves out the cost of forming the defect. Antisites weren't sought beside a guest, while one of the host's own defects stands for any small group that was found with that atom less or more. Guests weren't tried inside the liner or cap. This sort missed its lab check, of activation energies along wires' interfaces. Differences between liners or caps were off by 0.39 eV, or 128% of their measured size. Real liners and caps are often amorphous, and ours are crystals."], "members": [{"member": "coincidence interface of NiAl(110) with O-terminated α-quartz SiO2(0001)", "note": "In the perfect crystal its lowest form is Al on Ni, Si on Al and an empty site of Ni, which in r²SCAN is 0.19 eV under the lowest listed one with no antisite. For Si in place of Ni, with one Ni vacancy, in the perfect crystal: its lowest form has an atom on another element's site, and might come apart. Such forms weren't sought systematically, so other cells may have one that was missed. In r²SCAN, at the relaxations' settings, it lies 0.13 eV under the lowest relaxed form with none, from which its barriers would be that much lower. For Si in place of Ni, with one Ni vacancy, in the perfect crystal: its route in any direction passes a form with an atom on another element's site, and such routes weren't sought systematically. At the interface a lone Ni vacancy's lowest route passes through antisites in r²SCAN. Those weren't sought systematically beside the guest, so the guest's barrier may be too high, and its values don't compare with that vacancy's. The clean interface already has Ni on sites of the crystal's Al (1.3 to 1.6 Å from the plane). Sites here are named by their atoms in the clean cell. So a guest or vacancy in such an atom's place is really on the other sublattice, and its binding includes that antisite's removal, while the other element in its place restores the crystal's order.", "r²SCAN": 1.0, "PBEsol": 0.99, "RPBE": 0.88}, {"member": "coincidence interface of NiAl(110) with Si-terminated 3C-SiC(111)", "note": "In the perfect crystal its lowest form is Al on Ni, Si on Al and an empty site of Ni, which in r²SCAN is 0.19 eV under the lowest listed one with no antisite. For Si in place of Ni, with one Ni vacancy, at the interface: its route along [001] passes a form with an atom on another element's site, and such routes weren't sought systematically. For Si in place of Ni, with one Ni vacancy, in the perfect crystal: its lowest form has an atom on another element's site, and might come apart. Such forms weren't sought systematically, so other cells may have one that was missed. In r²SCAN, at the relaxations' settings, it lies 0.13 eV under the lowest relaxed form with none, from which its barriers would be that much lower. For Si in place of Ni, with one Ni vacancy, in the perfect crystal: its route in any direction passes a form with an atom on another element's site, and such routes weren't sought systematically.", "r²SCAN": 0.97, "PBEsol": 0.97, "RPBE": 0.84}, {"member": "coincidence interface of NiAl(110) with Ta-terminated WC-type TaN(0001)", "note": "At the interface its lowest form is Al on Ni, Si on Al and an empty site of Ni, which in r²SCAN is 1.16 eV under the lowest listed one with no antisite. In the perfect crystal its lowest form is Al on Ni, Si on Al and an empty site of Ni, which in r²SCAN is 0.19 eV under the lowest listed one with no antisite. For Si in place of Ni, with one Ni vacancy, at the interface: its lowest form has an atom on another element's site, and might come apart. Such forms weren't sought systematically, so other cells may have one that was missed. In r²SCAN, at the relaxations' settings, it lies 0.20 eV under the lowest relaxed form with none, from which its barriers would be that much lower. The relaxed hops of its routes don't pass that form, so its barriers assume equilibrium between the forms, and leaving it may take more. For Si in place of Ni, with one Ni vacancy, at the interface: its route along [001] passes a form with an atom on another element's site, and such routes weren't sought systematically. For Si in place of Ni, with one Ni vacancy, in the perfect crystal: its lowest form has an atom on another element's site, and might come apart. Such forms weren't sought systematically, so other cells may have one that was missed. In r²SCAN, at the relaxations' settings, it lies 0.13 eV under the lowest relaxed form with none, from which its barriers would be that much lower. For Si in place of Ni, with one Ni vacancy, in the perfect crystal: its route in any direction passes a form with an atom on another element's site, and such routes weren't sought systematically. At the interface a lone Ni vacancy's lowest route passes through antisites in r²SCAN. Those weren't sought systematically beside the guest, so the guest's barrier may be too high, and its values don't compare with that vacancy's.", "r²SCAN": 1.39, "PBEsol": 1.16, "RPBE": 1.05}], "agreement": {"margin": 0.05, "all methods": {"on_each_member's_sign": {"agree": 3, "disagree": 0}, "on_each_pair's_order": {"agree": 2, "disagree": 0, "too_close_to_tell": 1}}, "PBEsol against r²SCAN": {"on_each_member's_sign": {"agree": 3, "disagree": 0}, "on_each_pair's_order": {"agree": 2, "disagree": 0, "too_close_to_tell": 1}, "mean_difference": -0.08, "mean_absolute_difference_as_percent_of_the_mean_size": 7.1, "mean_absolute_difference_in_changes_between_members_as_percent_of_their_mean_size": 54.8}, "RPBE against r²SCAN": {"on_each_member's_sign": {"agree": 3, "disagree": 0}, "on_each_pair's_order": {"agree": 2, "disagree": 0, "too_close_to_tell": 1}, "mean_difference": -0.197, "mean_absolute_difference_as_percent_of_the_mean_size": 17.6, "mean_absolute_difference_in_changes_between_members_as_percent_of_their_mean_size": 52.4}}}, {"quantity": "activation energy of that mover's dilute flux in the easiest direction less the perfect crystal's, in eV (with the segregation energy counted)", "methods_and_checks": ["r²SCAN forms and saddles in the DFT code, from a learned potential's search, with the other methods as single points on those structures, scaled to their own lattices. They're at 0 K, with one defect in a small periodic cell. Each migration barrier counts from the lowest state in its own cell, so an interface that binds the mover can have a higher one than the crystal and still carry more. A migration barrier leaves out the cost of forming the defect. Antisites weren't sought beside a guest, while one of the host's own defects stands for any small group that was found with that atom less or more. Guests weren't tried inside the liner or cap. This sort missed its lab check, of activation energies along wires' interfaces. Differences between liners or caps were off by 0.39 eV, or 128% of their measured size. Real liners and caps are often amorphous, and ours are crystals. "], "members": [{"member": "coincidence interface of NiAl(110) with O-terminated α-quartz SiO2(0001)", "note": "In the perfect crystal its lowest form is Al on Ni, Si on Al and an empty site of Ni, which in r²SCAN is 0.19 eV under the lowest listed one with no antisite. For Si in place of Ni, with one Ni vacancy, in the perfect crystal: its lowest form has an atom on another element's site, and might come apart. Such forms weren't sought systematically, so other cells may have one that was missed. In r²SCAN, at the relaxations' settings, it lies 0.13 eV under the lowest relaxed form with none, from which its barriers would be that much lower. For Si in place of Ni, with one Ni vacancy, in the perfect crystal: its route in any direction passes a form with an atom on another element's site, and such routes weren't sought systematically. At the interface a lone Ni vacancy's lowest route passes through antisites in r²SCAN. Those weren't sought systematically beside the guest, so the guest's barrier may be too high, and its values don't compare with that vacancy's. The clean interface already has Ni on sites of the crystal's Al (1.3 to 1.6 Å from the plane). Sites here are named by their atoms in the clean cell. So a guest or vacancy in such an atom's place is really on the other sublattice, and its binding includes that antisite's removal, while the other element in its place restores the crystal's order.", "r²SCAN": -3.07, "PBEsol": -2.79, "RPBE": -2.83}, {"member": "coincidence interface of NiAl(110) with Si-terminated 3C-SiC(111)", "note": "In the perfect crystal its lowest form is Al on Ni, Si on Al and an empty site of Ni, which in r²SCAN is 0.19 eV under the lowest listed one with no antisite. For Si in place of Ni, with one Ni vacancy, at the interface: its route along [001] passes a form with an atom on another element's site, and such routes weren't sought systematically. For Si in place of Ni, with one Ni vacancy, in the perfect crystal: its lowest form has an atom on another element's site, and might come apart. Such forms weren't sought systematically, so other cells may have one that was missed. In r²SCAN, at the relaxations' settings, it lies 0.13 eV under the lowest relaxed form with none, from which its barriers would be that much lower. For Si in place of Ni, with one Ni vacancy, in the perfect crystal: its route in any direction passes a form with an atom on another element's site, and such routes weren't sought systematically.", "r²SCAN": -0.17, "PBEsol": -0.06, "RPBE": -0.28}, {"member": "coincidence interface of NiAl(110) with Ta-terminated WC-type TaN(0001)", "note": "At the interface its lowest form is Al on Ni, Si on Al and an empty site of Ni, which in r²SCAN is 1.16 eV under the lowest listed one with no antisite. In the perfect crystal its lowest form is Al on Ni, Si on Al and an empty site of Ni, which in r²SCAN is 0.19 eV under the lowest listed one with no antisite. For Si in place of Ni, with one Ni vacancy, at the interface: its lowest form has an atom on another element's site, and might come apart. Such forms weren't sought systematically, so other cells may have one that was missed. In r²SCAN, at the relaxations' settings, it lies 0.20 eV under the lowest relaxed form with none, from which its barriers would be that much lower. The relaxed hops of its routes don't pass that form, so its barriers assume equilibrium between the forms, and leaving it may take more. For Si in place of Ni, with one Ni vacancy, at the interface: its route along [001] passes a form with an atom on another element's site, and such routes weren't sought systematically. For Si in place of Ni, with one Ni vacancy, in the perfect crystal: its lowest form has an atom on another element's site, and might come apart. Such forms weren't sought systematically, so other cells may have one that was missed. In r²SCAN, at the relaxations' settings, it lies 0.13 eV under the lowest relaxed form with none, from which its barriers would be that much lower. For Si in place of Ni, with one Ni vacancy, in the perfect crystal: its route in any direction passes a form with an atom on another element's site, and such routes weren't sought systematically. At the interface a lone Ni vacancy's lowest route passes through antisites in r²SCAN. Those weren't sought systematically beside the guest, so the guest's barrier may be too high, and its values don't compare with that vacancy's.", "r²SCAN": -0.47, "PBEsol": -0.6, "RPBE": -0.64}], "agreement": {"margin": 0.05, "all methods": {"on_each_member's_sign": {"agree": 3, "disagree": 0}, "on_each_pair's_order": {"agree": 3, "disagree": 0}}, "PBEsol against r²SCAN": {"on_each_member's_sign": {"agree": 3, "disagree": 0}, "on_each_pair's_order": {"agree": 3, "disagree": 0}, "mean_difference": 0.0867, "mean_absolute_difference_as_percent_of_the_mean_size": 14.0, "mean_absolute_difference_in_changes_between_members_as_percent_of_their_mean_size": 14.1}, "RPBE against r²SCAN": {"on_each_member's_sign": {"agree": 3, "disagree": 0}, "on_each_pair's_order": {"agree": 3, "disagree": 0}, "mean_difference": -0.0133, "mean_absolute_difference_as_percent_of_the_mean_size": 14.0, "mean_absolute_difference_in_changes_between_members_as_percent_of_their_mean_size": 14.1}}}]}